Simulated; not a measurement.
{"formula": "Y4Pd15Sb", "space_group": "P4/mmm", "property": "Bader charges", "method": {"name": "r²SCAN, with Bader's analysis of the density", "program": "our DFT code", "known_error": "In our tests on over 100 crystals, our DFT code's and VASP's mean charges of an element differed by 0.01 e in the median, and by about 0.3 e at most, in perchlorates, where our DFT code's match a calculation with all the electrons."}, "notes": ["Sites are numbered by element in the order of the structure's list, and are given only where an element's atoms differ by 0.05 e or more.", "A Bader charge is not an oxidation state: in a salt it's usually smaller, and in an alloy it also counts how the atoms share the space.", "Our own script averages the atoms' charges, and gives any maximum of the density on a bond between two like atoms of a non-metal or metalloid to those atoms.", "Electrons between the atoms, as in an electride, count as an atom's unless the density has a maximum there.", "The values leave out spin–orbit coupling."], "structure": {"cell": {"a": 4.086, "c": 20.327}, "sites": [["Y", "2g", 0, 0, 0.1986], ["Y", "2g", 0, 0, 0.3993], ["Pd", "1c", 0.5, 0.5, 0], ["Pd", "2e", 0, 0.5, 0.5], ["Pd", "2h", 0.5, 0.5, 0.1948], ["Pd", "2h", 0.5, 0.5, 0.3986], ["Pd", "4i", 0, 0.5, 0.0945], ["Pd", "4i", 0, 0.5, 0.2976], ["Sb", "1a", 0, 0, 0]], "relaxed_in": "r²SCAN", "starting_structure": "a guess, made by putting other elements into another crystal's structure, and relaxing or resizing it with learned potentials"}, "values": {"mean_charges_e": {"Y": 1.74, "Pd": -0.51, "Sb": 0.67}, "charges_of_unlike_sites_e": {"Pd1": -0.2, "Pd2": -0.58, "Pd3": -0.58, "Pd4": -0.59, "Pd5": -0.39, "Pd6": -0.58}, "mean_basin_volumes_Å3": {"Y": 13.2, "Pd": 18.0, "Sb": 17.0}}, "ground_state": {"method": "r²SCAN", "program": "our DFT code", "energy_above_hull_meV_per_atom": 7, "magnetic_order": "none"}, "run_times": {"this_property": ["Our DFT code, r²SCAN single point with Bader charges (20 atoms, 676 k-points): 52 s on 16 vCPUs (Intel Xeon)."]}}